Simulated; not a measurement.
{"series": "Thermal ALD on θ-CuAl₂(001) from Cu(dmap)2", "what_changes": "the co-reactant", "about": "These values are gathered from the members' own records, and the series may have further members that aren't given here. A pair of members is compared in the methods that have both. The methods disagree on it if two put it in opposite orders, each by more than any stated margin, and it's otherwise too close to tell if one is within that margin. Signs are counted likewise. A percentage is null where the mean size is within the margin. Agreement between methods doesn't show that they're right.", "quantities": [{"quantity": "the width of the film's window of self-limited growth up to 400 °C, in K (25 for each temperature in it)", "methods_and_checks": ["Our own mean-field simulations of thermal ALD on one face of the film, every 25 °C from 50 to 650 °C, with rate constants from plane-wave DFT: rev-vdW-DF2's structures and vibrations, and each functional's single points. Doses are 10 Pa of the precursor for 2 s and 100 Pa of each co-reactant for 10 s. optB88-vdW is close kin to rev-vdW-DF2, and RPBE has no dispersion, which can give a molecule a false barrier to landing. The model has only the film's own surface and buries free carbon only where a quantity says so, so it can miss the decomposition that ends a real window. It assumes that by-products never return, so that an uphill cycle can run, that a dose of Si or B limits itself, and that just one layer of a compound film can react in a cycle, and mixes freely. It also assumes that H and a co-reactant's own species don't crowd the precursor's, though in DFT's layers they do. Many windows rest on that, so a note gives rev-vdW-DF2's value with shared crowding where it differs. Each cycle has its own list of steps, whose choice can change a carbon-bearing precursor's growth hundreds of times, and decide whether there is any. A full layer can jam, since a step's products need their whole size in it, which can give a false lack of growth. Growth can be very sensitive to those sizes: making one residue 7% smaller cut one cycle's a hundredfold, and giving fragments that differ only in H their own sizes, in place of one, moved some onsets by over 200 K, in several functionals alike. Growth counts as the film's where it's near its composition, the precursor doesn't go on depositing with its residues, and no one foreign solid stays favoured, with over one atom a nm² of its foreign elements on the face, through all the doses (in unlimited growth, the precursor's) of the last cycle, or of most of the last ones where they swing. One usually is after some dose, so a real film may be impure. Growth doesn't count as self-limited where a longer dose of the precursor, or of a co-reactant with Al or Zn, was found to raise the deposit steeply, to several layers. All four functionals put every checked deposition from a halide, a carbonyl or RuO4 too far uphill, by about half of its enthalpy's mean size, so a lack of growth, or etching, may be false even where they agree. This model missed our pass mark against published processes (70% of each outcome right, and temperatures within 50 K, better than guessing their median and 75% in order). So did an earlier version, whose cases guided its changes. It ran at its own doses, on flat faces, and is fitted to no case, but wasn't built blind to any. Growth counted, self-limited or not, at any temperature that the paper tried, unless one foreign solid stayed favoured. The figures are rev-vdW-DF2's. Its new cases are too few for a pass. Of 6 processes that grew the metal, it grew it in 3, but all of those are just old cases with one more dose. In 6 that grew an oxide or a nitride, it grew no metal, but nothing else either. For 7 precursors, its temperatures of decomposition were a mean 219 K from the published ones (42% of the absolute temperature; +162 K with its sign), or 120 K (23%; +40 K) if their carbon can become graphite, against 85 K for guessing their median. Many of the published ones are only upper bounds, and one is disputed. On the old cases, which are no test of the changes, it grew the metal in 19 of the 24 that did (RPBE in 4, and rev-vdW-DF2 in 2 if every adsorbate crowds every other), and wrongly in 3 of the 11 that didn't. It was off by 78 K (16%; +58 K) in 18 lowest reported temperatures of growth, against 47 K for guessing, and by 267 K (50%; +255 K) in 8 of decomposition, or 126 K (24%; +37 K) with graphite, against 86 K. Temperatures outside 50 to 650 °C count as those ends, and without graphite 9 of the 15 precursors didn't decompose below 650 °C. Most of the processes that grew the metal burn the ligands of Ru, Rh or Ir, and none confirms the model's growth from a chloride, or of a silicide or an aluminide. The model also missed our pass mark on published processes for Co, Cu, Ni, Pt, W and four nitrides, with no silicide or aluminide among them. They were listed beforehand, but the model was then changed after runs on closely related cycles, and a few weren't calculated. In rev-vdW-DF2 it grew the metal in 13 of 15 that did (7 if every adsorbate crowds every other, and 4 in RPBE), though two of those were only a Cu precursor's own decomposition. The count stayed at 13 until more of nitrogen's steps were added, which made it 14, but that came after these results had been seen, so the gain is no test. It grew the metal in just 2 of 12 more that had been set aside as poorer tests. It grew a conducting nitride in 2 of 10 that did, and only from 450 °C. Of 28 that gave an oxide, another nitride or nothing, it wrongly grew the conductor in 11 (4 with that crowding), and nothing in 14. With O₂ or O₃ as the only co-reactant, all 12 processes of Co, Cu, Ni and W really gave oxides, but it gave the metal in 7. It was off by a mean 122 K (23% of the absolute temperature; +89 K with its sign) in 11 lowest reported temperatures of growth, most of all on the nitrides, against 79 K for guessing their median. In 11 temperatures of decomposition, many only bounds and none on Cu or Ni, it was off by 264 K (51%; +264 K), or 135 K (26%; +84 K) with graphite, against 66 K. Those figures count as 650 °C the 2 that didn't grow below that, and the 7 that didn't decompose (1 with graphite)."], "members": [{"member": "Al(C2H5)3", "note": "As the precursor lands, a ligand already lets go of much of its hold on the metal, so its binding includes that, and its first barriers aren't those of the whole molecule. Whether a search finds such a form is partly chance, and can make similar precursors' binding differ by over 2 eV. The precursor's carbon has no sink in the model's main runs, so any that stays shuts the face, and limits the growth by assumption. A lack of deposition by the precursor alone, or a window's upper end, is therefore no sign that it's stable. In the other limit, if its carbon can also become graphite with no barrier, which may be too easy, the precursor alone still stops up to 650 °C in rev-vdW-DF2. Other residues, or fragments that don't reach bare C, can still shut the face, so that is no sign of stability either. Near or below the simulated amounts of Cu*, dmap* and O*, DFT's layers rebuild the face or react, so their saturation is unsure, and a real face may go on reacting.", "rev-vdW-DF2": 0.0, "r²SCAN+rVV10": 0.0, "optB88-vdW": 0.0, "RPBE": 0.0}, {"member": "Al(CH3)2Cl and then H2", "note": "As the precursor lands, a ligand already lets go of much of its hold on the metal, so its binding includes that, and its first barriers aren't those of the whole molecule. Whether a search finds such a form is partly chance, and can make similar precursors' binding differ by over 2 eV. The precursor's carbon has no sink in the model's main runs, so any that stays shuts the face, and limits the growth by assumption. A lack of deposition by the precursor alone, or a window's upper end, is therefore no sign that it's stable. In the other limit, if its carbon can also become graphite with no barrier, which may be too easy, the precursor alone still stops up to 650 °C in rev-vdW-DF2. Other residues, or fragments that don't reach bare C, can still shut the face, so that is no sign of stability either. Growth counts as self-limited at 525 to 575 °C in optB88-vdW; 600 °C in RPBE, but may not be saturated, since at up to 100 K less the deposit rises steeply with a longer dose. At 125 °C in optB88-vdW, where no growth is given, Cu starts to deposit within 200 more cycles, though perhaps not as the pure film. A functional was run so long at one temperature at most, so growth may start late at others too. In rev-vdW-DF2 at 250 to 325 °C a dose converts or removes nearly all of the main solid in the one layer within reach, so with a deeper reach it might go on. Near or below the simulated amounts of Cu*, dmap* and O*, DFT's layers rebuild the face or react, so their saturation is unsure, and a real face may go on reacting.", "rev-vdW-DF2": 0.0, "r²SCAN+rVV10": 0.0, "optB88-vdW": 0.0, "RPBE": 0.0}, {"member": "Al(CH3)3", "note": "As the precursor lands, a ligand already lets go of much of its hold on the metal, so its binding includes that, and its first barriers aren't those of the whole molecule. Whether a search finds such a form is partly chance, and can make similar precursors' binding differ by over 2 eV. The precursor's carbon has no sink in the model's main runs, so any that stays shuts the face, and limits the growth by assumption. A lack of deposition by the precursor alone, or a window's upper end, is therefore no sign that it's stable. In the other limit, if its carbon can also become graphite with no barrier, which may be too easy, the precursor alone still stops up to 650 °C in rev-vdW-DF2. Other residues, or fragments that don't reach bare C, can still shut the face, so that is no sign of stability either. Near or below the simulated amounts of Cu*, dmap* and O*, DFT's layers rebuild the face or react, so their saturation is unsure, and a real face may go on reacting.", "rev-vdW-DF2": 0.0, "r²SCAN+rVV10": 0.0, "optB88-vdW": 0.0, "RPBE": 0.0}, {"member": "Al(CH3)3 and then H2", "note": "As the precursor lands, a ligand already lets go of much of its hold on the metal, so its binding includes that, and its first barriers aren't those of the whole molecule. Whether a search finds such a form is partly chance, and can make similar precursors' binding differ by over 2 eV. The precursor's carbon has no sink in the model's main runs, so any that stays shuts the face, and limits the growth by assumption. A lack of deposition by the precursor alone, or a window's upper end, is therefore no sign that it's stable. In the other limit, if its carbon can also become graphite with no barrier, which may be too easy, the precursor alone still stops up to 650 °C in rev-vdW-DF2. Other residues, or fragments that don't reach bare C, can still shut the face, so that is no sign of stability either. At 125 °C in optB88-vdW, where no growth is given, Cu starts to deposit within 200 more cycles, though perhaps not as the pure film. A functional was run so long at one temperature at most, so growth may start late at others too. At 275 °C in rev-vdW-DF2; 300 °C in r²SCAN+rVV10; 275 °C in optB88-vdW; 200 °C in RPBE the cycles don't settle, but swing, and their mean is given. Such swings need the model's uniform layer, and may not be real. In rev-vdW-DF2 at 275 to 300 °C a dose converts or removes nearly all of the main solid in the one layer within reach, so with a deeper reach it might go on. Near or below the simulated amounts of Cu*, dmap* and O*, DFT's layers rebuild the face or react, so their saturation is unsure, and a real face may go on reacting.", "rev-vdW-DF2": 0.0, "r²SCAN+rVV10": 0.0, "optB88-vdW": 0.0, "RPBE": 0.0}, {"member": "Al(CH3CH(CH2)CH3)3", "note": "As the precursor lands, a ligand already lets go of much of its hold on the metal, so its binding includes that, and its first barriers aren't those of the whole molecule. Whether a search finds such a form is partly chance, and can make similar precursors' binding differ by over 2 eV. The precursor's carbon has no sink in the model's main runs, so any that stays shuts the face, and limits the growth by assumption. A lack of deposition by the precursor alone, or a window's upper end, is therefore no sign that it's stable. In the other limit, if its carbon can also become graphite with no barrier, which may be too easy, the precursor alone still stops up to 650 °C in rev-vdW-DF2. Other residues, or fragments that don't reach bare C, can still shut the face, so that is no sign of stability either. Near or below the simulated amounts of Cu*, dmap* and O*, DFT's layers rebuild the face or react, so their saturation is unsure, and a real face may go on reacting.", "rev-vdW-DF2": 0.0, "r²SCAN+rVV10": 0.0, "optB88-vdW": 0.0, "RPBE": 0.0}, {"member": "Al(N(CH3)2)3 and then H2", "note": "As the precursor lands, a ligand already lets go of much of its hold on the metal, so its binding includes that, and its first barriers aren't those of the whole molecule. Whether a search finds such a form is partly chance, and can make similar precursors' binding differ by over 2 eV. The precursor's carbon has no sink in the model's main runs, so any that stays shuts the face, and limits the growth by assumption. A lack of deposition by the precursor alone, or a window's upper end, is therefore no sign that it's stable. In the other limit, if its carbon can also become graphite with no barrier, which may be too easy, the precursor alone still stops up to 650 °C in rev-vdW-DF2. Other residues, or fragments that don't reach bare C, can still shut the face, so that is no sign of stability either. At 200 °C in RPBE the cycles don't settle, but swing, and their mean is given. Such swings need the model's uniform layer, and may not be real. Near or below the simulated amounts of Cu*, dmap* and O*, DFT's layers rebuild the face or react, so their saturation is unsure, and a real face may go on reacting.", "rev-vdW-DF2": 0.0, "r²SCAN+rVV10": 0.0, "optB88-vdW": 0.0, "RPBE": 0.0}, {"member": "AlCl3 and then H2", "note": "As the precursor lands, a ligand already lets go of much of its hold on the metal, so its binding includes that, and its first barriers aren't those of the whole molecule. Whether a search finds such a form is partly chance, and can make similar precursors' binding differ by over 2 eV. The precursor's carbon has no sink in the model's main runs, so any that stays shuts the face, and limits the growth by assumption. A lack of deposition by the precursor alone, or a window's upper end, is therefore no sign that it's stable. In the other limit, if its carbon can also become graphite with no barrier, which may be too easy, the precursor alone still stops up to 650 °C in rev-vdW-DF2. Other residues, or fragments that don't reach bare C, can still shut the face, so that is no sign of stability either. Near or below the simulated amounts of Cu*, dmap*, Cl* and O*, DFT's layers rebuild the face or react, so their saturation is unsure, and a real face may go on reacting.", "rev-vdW-DF2": 0.0, "r²SCAN+rVV10": 0.0, "optB88-vdW": 0.0, "RPBE": 0.0}, {"member": "AlH(CH3)2", "note": "As the precursor lands, a ligand already lets go of much of its hold on the metal, so its binding includes that, and its first barriers aren't those of the whole molecule. Whether a search finds such a form is partly chance, and can make similar precursors' binding differ by over 2 eV. The precursor's carbon has no sink in the model's main runs, so any that stays shuts the face, and limits the growth by assumption. A lack of deposition by the precursor alone, or a window's upper end, is therefore no sign that it's stable. In the other limit, if its carbon can also become graphite with no barrier, which may be too easy, the precursor alone still stops up to 650 °C in rev-vdW-DF2. Other residues, or fragments that don't reach bare C, can still shut the face, so that is no sign of stability either. At 150 °C in rev-vdW-DF2 the cycles don't settle, but swing, and their mean is given. Such swings need the model's uniform layer, and may not be real. Near or below the simulated amounts of dmap* and O*, DFT's layers rebuild the face or react, so their saturation is unsure, and a real face may go on reacting.", "rev-vdW-DF2": 0.0, "r²SCAN+rVV10": 0.0, "optB88-vdW": 0.0, "RPBE": 0.0}, {"member": "AlH3(N(CH3)3)", "note": "As the precursor lands, a ligand already lets go of much of its hold on the metal, so its binding includes that, and its first barriers aren't those of the whole molecule. Whether a search finds such a form is partly chance, and can make similar precursors' binding differ by over 2 eV. The precursor's carbon has no sink in the model's main runs, so any that stays shuts the face, and limits the growth by assumption. A lack of deposition by the precursor alone, or a window's upper end, is therefore no sign that it's stable. In the other limit, if its carbon can also become graphite with no barrier, which may be too easy, the precursor alone still stops up to 650 °C in rev-vdW-DF2. Other residues, or fragments that don't reach bare C, can still shut the face, so that is no sign of stability either. No calculated solid limits how fast AlH3 can leave, so that volatility is assumed. At 175 °C in rev-vdW-DF2; 175 °C in optB88-vdW, where no growth is given, Cu starts to deposit within 200 more cycles, though perhaps not as the pure film. A functional was run so long at one temperature at most, so growth may start late at others too. Near or below the simulated amounts of dmap* and O*, DFT's layers rebuild the face or react, so their saturation is unsure, and a real face may go on reacting.", "rev-vdW-DF2": 0.0, "r²SCAN+rVV10": 0.0, "optB88-vdW": 0.0, "RPBE": 0.0}, {"member": "AlI3 and then H2", "note": "As the precursor lands, a ligand already lets go of much of its hold on the metal, so its binding includes that, and its first barriers aren't those of the whole molecule. Whether a search finds such a form is partly chance, and can make similar precursors' binding differ by over 2 eV. The precursor's carbon has no sink in the model's main runs, so any that stays shuts the face, and limits the growth by assumption. A lack of deposition by the precursor alone, or a window's upper end, is therefore no sign that it's stable. In the other limit, if its carbon can also become graphite with no barrier, which may be too easy, the precursor alone still stops up to 650 °C in rev-vdW-DF2. Other residues, or fragments that don't reach bare C, can still shut the face, so that is no sign of stability either. Up to 400 °C the film is etched as CuI in only some functionals (350 to 400 °C in RPBE), so that may be their error. At 350 °C that gas's vapour pressure is about 1e-5 Pa in rev-vdW-DF2, 1e-9 Pa in r²SCAN+rVV10, 1e-6 Pa in optB88-vdW and 1e2 Pa in RPBE. Near or below the simulated amounts of Cu*, dmap*, I* and O*, DFT's layers rebuild the face or react, so their saturation is unsure, and a real face may go on reacting.", "rev-vdW-DF2": 0.0, "r²SCAN+rVV10": 0.0, "optB88-vdW": 0.0, "RPBE": 0.0}], "agreement": {"margin": 25.0, "all methods but RPBE": {"on_each_member's_sign": {"agree": 0, "disagree": 0, "too_close_to_tell": 10}, "on_each_pair's_order": {"agree": 0, "disagree": 0, "too_close_to_tell": 45}}, "all methods": {"on_each_member's_sign": {"agree": 0, "disagree": 0, "too_close_to_tell": 10}, "on_each_pair's_order": {"agree": 0, "disagree": 0, "too_close_to_tell": 45}}, "r²SCAN+rVV10 against rev-vdW-DF2": {"on_each_member's_sign": {"agree": 0, "disagree": 0, "too_close_to_tell": 10}, "on_each_pair's_order": {"agree": 0, "disagree": 0, "too_close_to_tell": 45}, "mean_difference": 0.0, "mean_absolute_difference_as_percent_of_the_mean_size": null, "mean_absolute_difference_in_changes_between_members_as_percent_of_their_mean_size": null}, "optB88-vdW against rev-vdW-DF2": {"on_each_member's_sign": {"agree": 0, "disagree": 0, "too_close_to_tell": 10}, "on_each_pair's_order": {"agree": 0, "disagree": 0, "too_close_to_tell": 45}, "mean_difference": 0.0, "mean_absolute_difference_as_percent_of_the_mean_size": null, "mean_absolute_difference_in_changes_between_members_as_percent_of_their_mean_size": null}, "RPBE against rev-vdW-DF2": {"on_each_member's_sign": {"agree": 0, "disagree": 0, "too_close_to_tell": 10}, "on_each_pair's_order": {"agree": 0, "disagree": 0, "too_close_to_tell": 45}, "mean_difference": 0.0, "mean_absolute_difference_as_percent_of_the_mean_size": null, "mean_absolute_difference_in_changes_between_members_as_percent_of_their_mean_size": null}}}]}